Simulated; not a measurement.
{"property": "nucleation of a metal on a surface: a small cluster", "metal": "W", "atoms": 2, "substrate": "Si(100)-(2×1), with one F on each dimer atom", "series": ["W clusters on Si(100)-(2×1), with one F on each dimer atom, by the number of atoms", "Clusters of 2 atoms on Si(100)-(2×1), with one F on each dimer atom, by the metal", "Clusters of 2 W atoms, by the substrate"], "slab": "The slab was cut from the bulk crystal, with 7 atomic layers and an H-capped back. The lowest 2 layers and their H are held. Its cell has 80 atoms.", "method": "Plane-wave PAW DFT, with a dipole correction, a 2×2 k-mesh shifted off Γ and 0.03 eV of Gaussian smearing, from which the energies are extrapolated to none. r²SCAN+rVV10 (cutoff 570 eV) chose the structures. PBEsol (510 eV) and rev-vdW-DF2 (510 eV) relaxed those again wherever they give a value, with no wider search. All are on r²SCAN+rVV10's lattice. HSE06+D3(BJ) (510 eV) gives single points on r²SCAN+rVV10's structures. In the DFT code each final energy had a search for lower electronic states with collinear spins, which doesn't try every magnetic order. There is no spin–orbit, zero-point or thermal term, and no vibrations were calculated. The free atom is in each method's lowest state, which needn't be the real atom's.", "search": "The learned potentials PET-MAD-S v1.6.0 and PET-OMat-S v1.0.0 (with D3) and a third one relaxed 430 random, grown and altered starts, and any that split or came within 4.3 Å of its periodic image was dropped. r²SCAN+rVV10 at 450 eV on a 1×1 k-mesh shifted off Γ began to relax 8 of their low structures, and went on with 2, of which 1 had the full settings. A potential also chose some of the relaxations' steps, but every structure here ends on DFT's own forces (at most 0.06 eV/Å, or 0.08 in the other relaxed methods).", "definitions": "On the learned potentials most of this metal's clusters break bonds of this surface, so flat and heaped ones aren't compared. The energies are of the lowest structure that was met by relaxing clusters onto the surface, and include any reaction, so the binding against free atoms is only a lower bound. A positive binding is a gain.", "known_errors": "This method missed our own marks against measurements. In r²SCAN+rVV10, dimers' binding on metals had a median error of 47% (0.09 eV; always guessing the measured median gives 34%), too strong in 6 of 14, with the right sign in 10 of 11 changes over 0.1 eV. Lone atoms' binding, nearly all on metals, had a median error of 26% (0.53 eV; always guessing the measured median gives 15%), too strong in 21 of 26, with the right sign in 48 of 62 changes over 0.1 eV. Whether the flat cluster of six is the lower gave the observed wetting in 50 of 59 pairs, and wrongly said 'wets' in 9 and 'does not wet' in 0, while guessing that metals alone are wetted gets 50. No nitride, silica or passivated face was among these. A search of twice the effort from another seed, on 5 random pairs of this sort, ended over 0.1 eV lower for 3 of 10 structures and as much higher for 1 (by at most 0.6 eV, or 4% of that one's binding against free atoms).", "doubts": ["Some of these results are doubtful; see the notes after them."], "energies_eV": {"energy per atom over the bulk metal": {"r²SCAN+rVV10": 2.86, "PBEsol": 2.73, "rev-vdW-DF2": 2.66}, "binding per atom, against free atoms": {"r²SCAN+rVV10": 5.49, "PBEsol": 6.42, "rev-vdW-DF2": 6.07, "HSE06+D3(BJ)": 5.31}}, "structures_in_r²SCAN+rVV10": {"surface_cell_ang": [[10.87, 0.0], [0.0, 10.87]], "lowest": {"shape": "a line", "distances_between_neighbours_ang": [2.34], "each_atom's_nearest_in_the_slab_ang": ["F 1.87", "Si 2.43, Si 2.45, Si 2.48, Si 2.48, Si 2.67, Si 2.76"], "heights_over_the_clean_slab's_highest_atom_but_H_ang": [0.37, -1.36], "slab_bonds_parted": {"F–Si": 1, "Si–Si": 2}, "largest_move_of_a_slab_atom_but_H_ang": 2.85, "atoms'_Hirshfeld_moments_muB": [0.0, 0.0], "moment_of_the_cell_muB": 0.0, "highest_filled_and_lowest_empty_level_on_the_mesh_from_the_vacuum_eV": [-6.15, -5.25], "binding_within_the_cluster_lifted_off_and_frozen_eV": 3.37, "binding_of_that_frozen_cluster_to_the_slab_eV": 7.6, "distance_to_its_periodic_image_ang": 9.9, "atoms_from_its_middle_ang": ["W -0.54 -0.58 0.87", "W 0.54 0.58 -0.87"], "nearest_slab_atoms_ang": ["F -0.19 -0.43 2.69", "Si 0.00 -2.04 -0.92", "Si 2.96 0.56 -0.79", "Si 0.48 3.02 -0.88", "Si -2.20 0.32 -0.71", "Si -1.00 1.75 -2.42", "Si 1.70 -1.03 -2.36", "Si 0.45 0.43 -3.72"]}}, "states_in_HSE06+D3(BJ)": {"lowest": {"moment_of_the_cell_muB": 0.0, "highest_filled_and_lowest_empty_level_on_the_mesh_from_the_vacuum_eV": [-6.44, -5.15]}, "clean slab": {"band_edges_from_the_vacuum_on_a_2x2_mesh_through_Gamma_eV": [-7.05, -5.41]}}, "lone_adatom": {"in_r²SCAN+rVV10": {"each_atom's_nearest_in_the_slab_ang": ["F 1.85, F 1.89"], "heights_over_the_clean_slab's_highest_atom_but_H_ang": [-0.1], "slab_bonds_parted": {"F–Si": 2}, "largest_move_of_a_slab_atom_but_H_ang": 2.91, "atoms'_Hirshfeld_moments_muB": [1.4], "moment_of_the_cell_muB": 2.0, "highest_filled_and_lowest_empty_level_on_the_mesh_from_the_vacuum_eV": [-6.05, -5.19]}}, "free_atom's_unpaired_electrons": {"r²SCAN+rVV10": 6.0, "PBEsol": 6.0, "rev-vdW-DF2": 6.0, "HSE06+D3(BJ)": 6.0}, "bulk_metal_cohesive_energy_eV": {"r²SCAN+rVV10": 8.35, "PBEsol": 9.14, "rev-vdW-DF2": 8.73}, "clean_slab_in_r²SCAN+rVV10": {"band_edges_from_the_vacuum_on_a_2x2_mesh_through_Gamma_eV": [-6.68, -5.48]}, "notes_on_the_results": {"doubts": ["An atom of the lowest cluster lies 1.4 Å below the slab's highest atom but H, and so in the surface or a hollow of it.", "Where a surface reacts, a wider search often finds a lower lone adatom, and this one has had none. So no binding of a lone adatom, or against one, is given.", "On the learned potentials, bonds of the slab parted under 100% of the clusters of four that were let down on it. Such structures are many, so a lower one may well have been missed, for the lone adatom too."]}, "run_times": ["relaxations with a learned potential, and not DFT, 3 runs (81 to 82 atoms): 7 to 18 s each on one shared H100.", "search for a cluster's structures on the learned potential PET-MAD-S v1.6.0, 2 runs (81 to 82 atoms): 529 to 1,090 s each on 8 vCPUs (AMD EPYC).", "search for a cluster's structures on the learned potential PET-OMat-S v1.0.0, 2 runs (81 to 82 atoms): 191 to 620 s each on 8 vCPUs (AMD EPYC).", "r²SCAN+rVV10 points of a first look at a cluster, in the DFT code, 11 runs (81 to 82 atoms): 83 to 424 s each on 8 vCPUs (AMD EPYC, AMD EPYC 9755, Intel Xeon).", "r²SCAN+rVV10 points of a first look at a cluster (first steps chosen on PET-MAD-S v1.6.0, corrected to them), in the DFT code, 2 runs (81 to 82 atoms): 203 to 309 s each on 8 vCPUs (AMD EPYC 9755, Intel Xeon).", "r²SCAN+rVV10 points of a first look at a cluster (first steps chosen on PET-OMat-S v1.0.0, corrected to them), in the DFT code, 3 runs (81 to 82 atoms): 208 to 223 s each on 8 vCPUs (Intel Xeon).", "r²SCAN+rVV10 points that relax a cluster (first steps chosen on PET-MAD-S v1.6.0, corrected to them), in the DFT code, 2 runs (81 to 82 atoms): 86 to 118 s each on 8 vCPUs (AMD EPYC 9755).", "r²SCAN+rVV10 points that relax a cluster (first steps chosen on PET-OMat-S v1.0.0, corrected to them), in the DFT code (82 atoms): 248 s on 8 vCPUs (Intel Xeon).", "r²SCAN+rVV10 points that relax a cluster, with the search for lower states (first steps chosen on PET-OMat-S v1.0.0, corrected to them), in the DFT code (82 atoms): 312 s on 16 vCPUs (AMD EPYC).", "PBEsol points that relax a cluster, with the search for lower states (first steps chosen on PET-OMat-S v1.0.0, corrected to them), in the DFT code (82 atoms): 118 s on 16 vCPUs (Intel Xeon 6975P-C).", "rev-vdW-DF2 points that relax a cluster, with the search for lower states (first steps chosen on PET-OMat-S v1.0.0, corrected to them), in the DFT code (82 atoms): 129 s on 16 vCPUs (Intel Xeon 6975P-C).", "HSE06+D3(BJ) single point of a cluster on its slab, with the search for lower states, in the DFT code, 2 runs (81 to 82 atoms): 1,042 to 1,668 s each on 32 vCPUs (AMD EPYC, Intel Xeon).", "r²SCAN+rVV10 single points of a cluster lifted off its slab, with the search for lower states, in the DFT code (2 atoms): 301 s on 8 vCPUs (AMD EPYC 9755).", "r²SCAN+rVV10 relaxation of a clean slab (80 atoms): 131 s on 16 vCPUs (Intel Xeon).", "test of whether clusters break a slab's bonds, on the learned potential PET-MAD-S v1.6.0 (84 atoms): 190 s on 4 vCPUs (Intel Xeon).", "test of whether clusters break a slab's bonds, on the learned potential PET-OMat-S v1.0.0 (84 atoms): 157 s on 4 vCPUs (Intel Xeon).", "drawing of a cluster's random starts, 5 runs (81 to 83 atoms): 3 s each on 4 vCPUs (AMD EPYC, Intel Xeon).", "r²SCAN+rVV10 points that relax a cluster, with the search for lower states (first steps chosen on PET-MAD-S v1.6.0, corrected to them), in the DFT code (81 atoms): 489 s on 16 vCPUs (Intel Xeon).", "PBEsol relaxation of a clean slab, 2 runs (80 atoms): 22 to 46 s each on 16 vCPUs (AMD EPYC, Intel Xeon 6975P-C).", "PBEsol points that relax a cluster, with the search for lower states (first steps chosen on PET-MAD-S v1.6.0, corrected to them), in the DFT code (81 atoms): 163 s on 16 vCPUs (Intel Xeon).", "rev-vdW-DF2 relaxation of a clean slab, 2 runs (80 atoms): 29 to 92 s each on 16 vCPUs (Intel Xeon).", "rev-vdW-DF2 points that relax a cluster, with the search for lower states (first steps chosen on PET-MAD-S v1.6.0, corrected to them), in the DFT code (81 atoms): 295 s on 16 vCPUs (AMD EPYC 9755).", "r²SCAN+rVV10 single point of a clean slab, with the search for lower states, in the DFT code (80 atoms): 118 s on 16 vCPUs (Intel Xeon).", "r²SCAN+rVV10 states of a free atom in the DFT code (1 atoms): 43 s on 8 vCPUs (AMD EPYC).", "r²SCAN+rVV10 relaxation of a bulk metal in the DFT code (1 atoms): 11 s on 8 vCPUs (AMD EPYC).", "r²SCAN+rVV10 single point of a clean slab, for its band edges, in the DFT code (80 atoms): 17 s on 32 vCPUs (Intel Xeon).", "PBEsol single point of a clean slab, with the search for lower states, in the DFT code (80 atoms): 43 s on 16 vCPUs (Intel Xeon).", "PBEsol states of a free atom in the DFT code (1 atoms): 14 s on 8 vCPUs (AMD EPYC).", "PBEsol relaxation of a bulk metal in the DFT code (1 atoms): 8 s on 8 vCPUs (AMD EPYC).", "rev-vdW-DF2 single point of a clean slab, with the search for lower states, in the DFT code (80 atoms): 142 s on 16 vCPUs (Intel Xeon).", "rev-vdW-DF2 states of a free atom in the DFT code (1 atoms): 27 s on 8 vCPUs (AMD EPYC).", "rev-vdW-DF2 relaxation of a bulk metal in the DFT code (1 atoms): 9 s on 8 vCPUs (AMD EPYC).", "HSE06+D3(BJ) single point of a clean slab, with the search for lower states, in the DFT code (80 atoms): 447 s on 32 vCPUs (Intel Xeon).", "HSE06+D3(BJ) states of a free atom in the DFT code (1 atoms): 36 s on 8 vCPUs (AMD EPYC).", "HSE06+D3(BJ) single point of a clean slab, for its band edges, in the DFT code (80 atoms): 26 s on 32 vCPUs (AMD EPYC 9755)."]}